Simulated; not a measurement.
{"material": "Pm-3m ScRh₃(111) on P-3m1 SrMg₂Bi₂(0001)", "family": "metals on semiconductors and insulators", "design": {"substrate": "SrMg2Bi2", "film": "ScRh3", "fit": 1}, "method": "One abrupt interface between two stoichiometric slabs in vacuum, at 0 K, with the film strained to the substrate. Indices are on the axes of each space group's standard setting. Each crystal was relaxed beforehand in r²SCAN+rVV10 in VASP. The learned potential PET-MAD ranked its faces and endings, and with D3 chose the arrangement, and but for magnetic metals and some other magnets set the film's thinning and inner displacements and each slab's far face, which DFT holds as they are. r²SCAN+rVV10 in our DFT code (PAW, 480 eV, dipole correction) relaxed up to 6 Å on each side of the interface, and the same atoms of each slab alone, for up to three pairs of endings. The values are those of the pair with the highest work of separation less the cost of its two cuts, which is the potential's less what the bare slabs gain in DFT. Band edges are those of the unstrained bulk crystals in HSE06, plus any spin–orbit shift, lined up by the atoms' potentials in each slab's middle, and followed to the interface along any field there. The spin–orbit shifts of SrMg₂Bi₂ are HSE06's own, on that build. They're how far the whole zone's edges move, against the mean potential, when the coupling is turned on.", "check_against_measurements": {"summary": "The barriers were compared with published measurements on 249 pairs, whatever face was measured and with a pair's two barriers related by its measured gap, and were 0.45 eV off for electrons and 0.53 for holes (root mean square), with the largest misses on wide gaps. Their differences between two substrates under one metal beat predicting none, though for electrons only narrowly without the gaps of over 5 eV, but those between two metals on one substrate didn't: they were 0.44 eV off against 0.38, though 70% of those measured at 0.2 eV or more had the right sign. The works were compared with those of 62 pairs, mostly from liquid drops on ceramics or glass and then raised by 28% (the median by which the solid metals' calculated surface energies exceed their liquids' measured surface tensions), and were 0.76 J/m² too high on average, most of all on nitrides, SiC and diamond, and their differences were worse than predicting none (1.04 against 0.54 J/m²). The dipole is unchecked. Where two metals' barriers were calculated to differ by 0.65 eV or more, the measured difference was typically a third of that, so a ranking of metals is the calculation's, and may not hold in real contacts. The 25 electron barriers that were calculated at 0.6 eV or less, with 1.5 eV or more for holes, were 0.5 eV too low on average. About a fifth of the library was added after this comparison: most of its magnets, ordered alloys and semimetals, every crystal of over 24 atoms, and those with Pr, Nd or a noble gas. Eleven electron barriers with those metals, seven of them Cr's, were then 0.77 eV off, or 0.43 without Cr on BN, which was 2.2 eV too low. Three more were stopped unfinished.", "properties": {"electron barrier": {"bar": "missed, with an error in a change of substrate of 0.63 eV, against a bar of 0.40 and 1.31 for predicting no change", "least_change_taken_as_resolved": "0.65 eV"}, "hole barrier": {"bar": "missed, with an error in a change of substrate of 0.80 eV, against a bar of 0.40 and 1.71 for predicting no change", "least_change_taken_as_resolved": "0.8 eV"}}, "failed": {"a barrier's change between two metals on one substrate": "an error of 0.44 eV, against a bar of 0.40 and 0.38 for predicting no change", "work of separation": "an error in a change of 1.04 J/m², against a bar of 0.45 and 0.54 for predicting no change"}}, "known_limit": "Against measurements of liquid metals on crystals with a gap, this method's works of separation did worse than predicting no change. They are those of ideal, clean faces, and can be many times the measured ones, above all on diamond, SiC and nitrides.", "warnings": ["Nothing tests how far the two crystals would react in time, or whether this interface could be grown. Other faces, endings or oxygen contents can give very different values."], "caution": "Some of these results are doubtful; see the notes after them.", "substrate": {"formula": "SrMg2Bi2", "space_group": "P-3m1", "lattice_lengths_A": [4.796, 4.796, 7.939], "face": "(0001)", "cells_in_the_ending": 1, "outer_planes_before_relaxing": "Mg, Bi at 1.0 Å, Sr at 3.0 Å", "on_the_relaxed_bare_face": "each element's outermost atom lies at a depth of 0.0 Å for Mg, 0.6 Å for Bi and 2.7 Å for Sr", "hse06_gap_eV": 0.48, "r2scan_rvv10_gap_without_spin_orbit_coupling_eV": 1.14, "spin_orbit_coupling_included": true, "bare_ionisation_energy_eV": 3.39, "bare_electron_affinity_eV": 2.91}, "film": {"formula": "ScRh3", "space_group": "Pm-3m", "lattice_lengths_A": [3.891, 3.891, 3.891], "face": "(111)", "cells_in_the_ending": 1, "outer_planes_before_relaxing": "ScRh₃, ScRh₃ at 2.2 Å", "on_the_relaxed_bare_face": "each element's outermost atom lies at a depth of 0.0 Å for Sc and 0.1 Å for Rh", "note": "The lattice lengths are the unstrained crystal's, and the bare levels the strained film's.", "bare_work_function_eV": 4.32}, "fit": "3 cells of ScRh₃(111) on 4 of SrMg₂Bi₂(0001), with [11-2] along [11-20], in 79.7 Å² and 132 atoms; the film is strained by +0.6% and +0.6% in the plane and −0.2% along its normal", "values": {"electron_barrier_eV": 0.24, "hole_barrier_eV": 0.24, "work_of_separation_J_per_m2": 1.95, "shortest_distance_across_A": 2.61, "interface_dipole_eV": 1.17}, "standard_errors": {}, "definitions": {"electron_barrier_eV": "The substrate's conduction edge less the Fermi level.", "hole_barrier_eV": "The Fermi level less the substrate's valence edge.", "work_of_separation_J_per_m2": "The energy to part the interface into two relaxed slabs, with the film still strained.", "shortest_distance_across_A": "The shortest distance between an atom of the substrate and one of the film.", "interface_dipole_eV": "How far joining raises the film's levels against the substrate's, from where a common vacuum level puts them."}, "search": ["the learned potential PET-MAD, with D3's dispersion, relaxed 32 placings, and has a work of separation of 2.04 J/m² for this one", "SrMg₂Bi₂ ends, before relaxing and in one cell of its face, in Mg, Bi at 1.0 Å, Sr at 3.0 Å", "ScRh₃ ends, before relaxing and in one cell of its face, in ScRh₃, ScRh₃ at 2.2 Å"], "other_endings": [], "bonding": "shortest distance across 2.61 Å (Rh–Mg, the film's atom first); contacts within 1.17 times their covalent radii and 0.7 Å of both atoms' shortest: Rh–Mg 11.3 per nm² at 2.61–2.62 Å, Rh–Bi 7.5 per nm² at 2.92–3.18 Å, Sc–Mg 3.8 per nm² at 3.01–3.03 Å, Sc–Bi 3.8 per nm² at 3.22–3.25 Å", "structure": {"cell_A": [[9.592, 0.0, 0.0], [-4.796, 8.307, 0.0], [0.0, 0.0, 48.0]], "symbols": "Mg Bi Sr Bi Mg Mg Bi Sr Bi Mg Mg Bi Sr Bi Mg Mg Bi Sr Bi Mg Mg Bi Sr Bi Mg Mg Bi Sr Bi Mg Mg Bi Sr Bi Mg Mg Bi Sr Bi Mg Mg Bi Sr Bi Mg Mg Bi Sr Bi Mg Mg Bi Sr Bi Mg Mg Bi Sr Bi Mg Sc Rh Rh Rh Sc Rh Rh Rh Sc Rh Rh Rh Sc Rh Rh Rh Sc Rh Rh Rh Sc Rh Rh Rh Sc Rh Rh Rh Sc Rh Rh Rh Sc Rh Rh Rh Sc Rh Rh Rh Sc Rh Rh Rh Sc Rh Rh Rh Sc Rh Rh Rh Sc Rh Rh Rh Sc Rh Rh Rh Sc Rh Rh Rh Sc Rh Rh Rh Sc Rh Rh Rh", "substrate_atoms": 60, "positions_from_the_learned_potential_A": [[2.4, 1.39, 6.72], [-0.0, 2.77, 7.29], [0.0, 0.0, 9.42], [2.4, 1.38, 11.45], [-0.0, 2.77, 12.41], [2.4, 1.38, 14.4], [-0.0, 2.77, 15.36], [0.0, 0.0, 17.38], [2.4, 1.38, 19.39], [-0.0, 2.77, 20.35], [2.4, 1.38, 22.34], [-0.0, 2.77, 23.3], [4.72, 8.31, 25.29], [2.24, 1.18, 27.33], [-0.0, 2.77, 28.12], [-0.0, 5.54, 6.72], [-2.4, 6.92, 7.29], [-2.39, 4.16, 9.42], [-0.0, 5.54, 11.45], [-2.4, 6.92, 12.41], [-0.0, 5.54, 14.4], [-2.4, 6.92, 15.36], [7.19, 4.15, 17.38], [-0.0, 5.54, 19.39], [-2.4, 6.92, 20.35], [-0.0, 5.54, 22.34], [-2.4, 6.92, 23.3], [-2.35, 4.21, 25.29], [0.26, 5.51, 27.33], [-2.13, 6.67, 27.99], [7.19, 1.39, 6.72], [4.8, 2.77, 7.29], [4.8, 0.0, 9.42], [7.19, 1.38, 11.45], [4.8, 2.77, 12.41], [7.19, 1.38, 14.4], [4.8, 2.77, 15.36], [4.8, -0.0, 17.38], [7.19, 1.38, 19.39], [4.8, 2.77, 20.35], [7.19, 1.38, 22.34], [4.8, 2.77, 23.3], [0.0, 8.3, 25.28], [7.1, 1.61, 27.31], [4.45, 2.65, 27.99], [4.79, 5.54, 6.72], [2.4, 6.92, 7.29], [2.4, 4.16, 9.42], [4.8, 5.54, 11.45], [2.4, 6.92, 12.41], [4.8, 5.54, 14.4], [2.4, 6.92, 15.36], [2.4, 4.15, 17.38], [4.8, 5.54, 19.39], [2.4, 6.92, 20.35], [4.8, 5.54, 22.34], [2.4, 6.92, 23.3], [2.43, 4.08, 25.28], [4.8, 5.52, 27.74], [2.49, 7.28, 28.0], [-1.59, 5.5, 41.28], [0.8, 1.36, 41.2], [0.8, 4.11, 41.2], [8.01, 2.73, 41.2], [0.0, 2.74, 39.02], [-2.38, 6.87, 39.05], [-2.38, 4.13, 39.05], [-0.01, 5.51, 39.05], [-3.19, 8.27, 36.81], [-0.79, 4.12, 36.81], [-0.79, 6.89, 36.82], [1.61, 2.74, 36.81], [-1.59, 5.51, 34.59], [0.8, 1.37, 34.55], [0.8, 4.11, 34.55], [-1.57, 2.74, 34.55], [0.01, 2.74, 32.2], [-2.38, 6.91, 32.34], [-2.37, 4.14, 32.34], [0.01, 5.5, 32.37], [1.61, 5.41, 30.19], [-0.82, 4.28, 30.06], [-0.77, 6.96, 30.21], [-3.2, 5.57, 30.11], [3.21, 8.27, 41.28], [5.6, 4.13, 41.2], [5.6, 6.88, 41.2], [3.21, 5.5, 41.2], [4.8, 5.51, 39.02], [7.21, 1.33, 39.05], [2.41, 6.9, 39.05], [4.79, 8.27, 39.05], [6.4, 2.74, 36.81], [4.0, 6.89, 36.81], [8.8, 1.35, 36.82], [6.4, 5.51, 36.81], [3.21, 8.28, 34.59], [5.6, 4.12, 34.57], [5.6, 6.89, 34.57], [3.21, 5.51, 34.57], [4.81, 5.52, 32.35], [7.21, 1.36, 32.37], [2.39, 6.89, 32.35], [4.78, 8.29, 32.34], [1.52, 0.03, 30.2], [3.96, 6.85, 30.12], [8.68, 1.25, 30.06], [1.54, 8.26, 30.23], [3.21, 2.74, 41.28], [0.8, 6.9, 41.2], [5.6, 1.35, 41.2], [-1.58, 8.27, 41.2], [0.0, 8.28, 39.02], [2.41, 4.1, 39.05], [2.41, 1.37, 39.05], [4.79, 2.74, 39.05], [1.61, 5.51, 36.81], [4.0, 1.35, 36.81], [4.0, 4.12, 36.82], [1.61, 8.27, 36.81], [3.21, 2.74, 34.59], [0.81, 6.88, 34.6], [5.61, 1.36, 34.59], [-1.61, 8.28, 34.59], [0.0, 8.28, 32.45], [2.41, 4.1, 32.34], [2.4, 1.36, 32.37], [4.82, 2.73, 32.34], [6.5, 2.79, 30.19], [4.06, 1.31, 30.21], [4.07, 4.11, 30.12], [1.76, 2.69, 30.05]], "relaxed_positions_A": [[2.4, 1.39, 6.72], [-0.0, 2.77, 7.29], [0.0, 0.0, 9.42], [2.4, 1.38, 11.45], [0.0, 2.77, 12.41], [2.4, 1.38, 14.4], [0.0, 2.77, 15.36], [0.0, 0.0, 17.38], [2.4, 1.38, 19.39], [0.0, 2.77, 20.35], [2.4, 1.38, 22.34], [0.0, 2.77, 23.3], [4.73, 8.3, 25.29], [2.25, 1.2, 27.32], [0.0, 2.76, 28.13], [-0.0, 5.54, 6.72], [-2.4, 6.92, 7.29], [-2.39, 4.16, 9.42], [0.0, 5.54, 11.45], [-2.4, 6.92, 12.41], [0.0, 5.54, 14.4], [-2.4, 6.92, 15.36], [7.19, 4.15, 17.38], [0.0, 5.54, 19.39], [-2.4, 6.92, 20.35], [0.0, 5.54, 22.34], [-2.4, 6.92, 23.3], [-2.37, 4.21, 25.3], [0.23, 5.5, 27.34], [-2.16, 6.68, 28.03], [7.19, 1.39, 6.72], [4.8, 2.77, 7.29], [4.8, 0.0, 9.42], [7.19, 1.38, 11.45], [4.8, 2.77, 12.41], [7.19, 1.38, 14.4], [4.8, 2.77, 15.36], [4.8, 0.0, 17.38], [7.19, 1.38, 19.39], [4.8, 2.77, 20.35], [7.19, 1.38, 22.34], [4.8, 2.77, 23.3], [0.0, 8.3, 25.31], [7.11, 1.59, 27.32], [4.47, 2.67, 28.04], [4.79, 5.54, 6.72], [2.4, 6.92, 7.29], [2.4, 4.16, 9.42], [4.8, 5.54, 11.45], [2.4, 6.92, 12.41], [4.8, 5.54, 14.4], [2.4, 6.92, 15.36], [2.4, 4.15, 17.38], [4.8, 5.54, 19.39], [2.4, 6.92, 20.35], [4.8, 5.54, 22.34], [2.4, 6.92, 23.3], [2.43, 4.1, 25.3], [4.8, 5.52, 27.69], [2.49, 7.24, 28.04], [-1.59, 5.51, 41.31], [0.8, 1.37, 41.22], [0.8, 4.12, 41.22], [8.01, 2.74, 41.22], [0.0, 2.75, 39.04], [-2.38, 6.88, 39.08], [-2.39, 4.14, 39.08], [-0.01, 5.51, 39.08], [-3.19, 8.28, 36.84], [-0.79, 4.13, 36.84], [-0.79, 6.9, 36.84], [1.6, 2.74, 36.84], [-1.6, 5.52, 34.61], [0.79, 1.39, 34.56], [0.79, 4.11, 34.56], [-1.55, 2.74, 34.56], [0.01, 2.75, 32.18], [-2.39, 6.91, 32.36], [-2.38, 4.13, 32.38], [0.01, 5.51, 32.4], [1.59, 5.38, 30.25], [-0.83, 4.29, 30.08], [-0.78, 6.97, 30.24], [-3.22, 5.58, 30.15], [3.21, 8.28, 41.31], [5.6, 4.14, 41.22], [5.6, 6.89, 41.22], [3.21, 5.51, 41.22], [4.8, 5.51, 39.04], [7.21, 1.34, 39.08], [2.41, 6.91, 39.08], [4.79, 8.28, 39.08], [6.4, 2.74, 36.84], [4.0, 6.9, 36.84], [8.8, 1.36, 36.84], [6.4, 5.51, 36.84], [3.2, 8.27, 34.62], [5.6, 4.14, 34.59], [5.6, 6.91, 34.59], [3.22, 5.51, 34.59], [4.81, 5.52, 32.38], [7.2, 1.36, 32.4], [2.39, 6.88, 32.37], [4.79, 8.29, 32.38], [1.5, 0.05, 30.26], [3.96, 6.84, 30.16], [8.68, 1.26, 30.07], [1.54, 8.27, 30.24], [3.21, 2.74, 41.31], [0.8, 6.9, 41.22], [5.6, 1.35, 41.22], [-1.59, 8.28, 41.22], [0.0, 8.28, 39.04], [2.41, 4.11, 39.08], [2.41, 1.37, 39.08], [4.79, 2.74, 39.08], [1.6, 5.51, 36.84], [4.0, 1.36, 36.84], [4.0, 4.13, 36.84], [1.6, 8.28, 36.84], [3.21, 2.75, 34.62], [0.81, 6.89, 34.61], [5.61, 1.37, 34.61], [-1.6, 8.29, 34.6], [0.01, 8.28, 32.46], [2.41, 4.11, 32.37], [2.4, 1.36, 32.39], [4.82, 2.74, 32.37], [6.51, 2.79, 30.26], [4.05, 1.31, 30.23], [4.09, 4.13, 30.16], [1.76, 2.69, 30.06]], "largest_force_eV_per_A": 0.014}, "notes_on_the_results": {"warnings": ["The comparison with measurements had no search of the whole zone, and took every spin–orbit shift from r²SCAN, so it doesn't test how the edges of SrMg₂Bi₂ are found here."]}, "run_times": ["structure search with the learned potential PET-MAD and D3 (132 atoms): 172 s on 16 vCPUs (AMD EPYC).", "r²SCAN+rVV10 potentials and edges of a bulk crystal in our DFT code (5 atoms): 5 s on 16 vCPUs (AMD EPYC).", "HSE06 band edges of a bulk crystal in our DFT code (5 atoms): 10 s on 16 vCPUs (AMD EPYC).", "r²SCAN+rVV10 relaxation of a slab in our DFT code, 3 runs (60 to 132 atoms): 47 to 326 s each on 16 vCPUs (AMD EPYC).", "r²SCAN+rVV10 single point of a slab in our DFT code (132 atoms): 236 s on 60 vCPUs (Intel Xeon).", "r²SCAN+rVV10 single point of a slab in our DFT code, 2 runs (60 to 72 atoms): 92 to 111 s each on 16 vCPUs (AMD EPYC).", "HSE06 band edges of SrMg₂Bi₂, at listed points and over the zone, in our DFT code (5 atoms): 22 s on 16 vCPUs (Intel Xeon).", "HSE06 band edges of SrMg₂Bi₂ over the zone, without and with spin–orbit coupling, each started from r²SCAN, in our DFT code (5 atoms): 219 s on 16 vCPUs (Intel Xeon)."]}